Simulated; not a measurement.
{"material": "Cmc2₁ MoP₂(111) on P-3m1 GeSb₄Te₇(0001)", "family": "metals on semiconductors and insulators", "design": {"substrate": "GeSb4Te7", "film": "MoP2", "fit": 1}, "method": "Our DFT code. r²SCAN+rVV10 with PAW at 480 eV and a dipole correction, on two stoichiometric slabs that meet at one interface, in vacuum. A metal's slab is about 12 Å thick, and another's about 18 to 22 Å, or less in the densest crystals. The learned potential PET-MAD, with D3, thins the strained film, relaxes each slab's far face, and searches the placings of a few stored endings. It moves a magnetic metal, and some other magnets, only as a whole, and those thin as a usual metal does. For up to three pairs of endings, DFT then relaxes up to 6 Å on each side of the interface, with the rest of the film rigid, and the same atoms of each slab alone. The values are those of the pair with the highest work of separation less the cost of its two cuts, which is the potential's less what the bare slabs gain in DFT. Band edges are the unstrained bulk crystals' in HSE06, plus spin–orbit shifts from r²SCAN in VASP where an element is as heavy as Cu (in a magnet, only with Se, Br, Te or I). They are lined up by the atoms' potentials in each slab's middle, and followed to the interface along any field there. Where a metal's carriers enter r²SCAN's own bands, they are read just behind the relaxed atoms. The crystals were relaxed once beforehand in VASP's r²SCAN+rVV10, and PET-MAD ranked their faces.", "check_against_measurements": {"summary": "The barriers were compared with published measurements on 249 pairs, whatever face was measured and with a pair's two barriers related by its measured gap, and were 0.45 eV off for electrons and 0.53 for holes (root mean square), with the largest misses on wide gaps. Their differences between two substrates under one metal beat predicting none, though for electrons only narrowly without the gaps of over 5 eV, but those between two metals on one substrate didn't: they were 0.44 eV off against 0.38, though 70% of those measured at 0.2 eV or more had the right sign. The works were compared with those of 62 pairs, mostly from liquid drops on ceramics or glass and then raised by 28% (the median by which the solid metals' calculated surface energies exceed their liquids' measured surface tensions), and were 0.76 J/m² too high on average, most of all on nitrides, SiC and diamond, and their differences were worse than predicting none (1.04 against 0.54 J/m²). The dipole is unchecked. Where two metals' barriers were calculated to differ by 0.65 eV or more, the measured difference was typically a third of that, so a ranking of metals is the calculation's, and may not hold in real contacts. The 25 electron barriers that were calculated at 0.6 eV or less, with 1.5 eV or more for holes, were 0.5 eV too low on average. About a fifth of the library was added after this comparison: most of its magnets, ordered alloys and semimetals, every crystal of over 24 atoms, and those with Pr, Nd or a noble gas. Eleven electron barriers with those metals, seven of them Cr's, were then 0.77 eV off, or 0.43 without Cr on BN, which was 2.2 eV too low. Three more were stopped unfinished.", "properties": {"electron barrier": {"bar": "missed, with an error in a change of substrate of 0.63 eV, against a bar of 0.40 and 1.31 for predicting no change", "least_change_taken_as_resolved": "0.65 eV"}, "hole barrier": {"bar": "missed, with an error in a change of substrate of 0.80 eV, against a bar of 0.40 and 1.71 for predicting no change", "least_change_taken_as_resolved": "0.8 eV"}}, "failed": {"a barrier's change between two metals on one substrate": "an error of 0.44 eV, against a bar of 0.40 and 0.38 for predicting no change", "work of separation": "an error in a change of 1.04 J/m², against a bar of 0.45 and 0.54 for predicting no change"}}, "known_limit": "Against measurements of liquid metals on crystals with a gap, this method's works of separation did worse than predicting no change. They are those of ideal, clean faces, and can be many times the measured ones, above all on diamond, SiC and nitrides.", "no_result": "The band edges of bulk GeSb₄Te₇ couldn't be calculated, so no DFT was run on the interface. The electrons did not reach self-consistency.", "run_times": ["structure search with the learned potential PET-MAD and D3 (108 atoms): 173 s on 16 vCPUs (AMD EPYC).", "r²SCAN+rVV10 potentials and edges of a bulk crystal in our DFT code (12 atoms): 17 s on 16 vCPUs (AMD EPYC).", "HSE06 band edges of a bulk crystal in our DFT code (12 atoms): 36 s on 16 vCPUs (AMD EPYC).", "a step, with no result: 393 s on 16 vCPUs (AMD EPYC)."]}